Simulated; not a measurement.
{"material": "Pm-3m PrMg(110) on P31c Si₃N₄(10-10)", "family": "metals on semiconductors and insulators", "design": {"substrate": "Si3N4 P31c", "film": "PrMg", "fit": 1}, "method": "One abrupt interface between two stoichiometric slabs in vacuum, at 0 K, with the film strained to the substrate. Indices are on the axes of each space group's standard setting. Each crystal was relaxed beforehand in r²SCAN+rVV10 in VASP. The learned potential PET-MAD ranked its faces and endings, and with D3 chose the arrangement, and but for magnetic metals and some other magnets set the film's thinning and inner displacements and each slab's far face, which DFT holds as they are. r²SCAN+rVV10 in our DFT code (PAW, 480 eV, dipole correction) relaxed up to 6 Å on each side of the interface, and the same atoms of each slab alone, for up to three pairs of endings. The values are those of the pair with the highest work of separation less the cost of its two cuts, which is the potential's less what the bare slabs gain in DFT. Band edges are those of the unstrained bulk crystals in HSE06, plus any spin–orbit shift from r²SCAN in VASP, lined up by the atoms' potentials in each slab's middle, and followed to the interface along any field there.", "check_against_measurements": {"summary": "The barriers were compared with published measurements on 249 pairs, whatever face was measured and with a pair's two barriers related by its measured gap, and were 0.45 eV off for electrons and 0.53 for holes (root mean square), with the largest misses on wide gaps. Their differences between two substrates under one metal beat predicting none, though for electrons only narrowly without the gaps of over 5 eV, but those between two metals on one substrate didn't: they were 0.44 eV off against 0.38, though 70% of those measured at 0.2 eV or more had the right sign. The works were compared with those of 62 pairs, mostly from liquid drops on ceramics or glass and then raised by 28% (the median by which the solid metals' calculated surface energies exceed their liquids' measured surface tensions), and were 0.76 J/m² too high on average, most of all on nitrides, SiC and diamond, and their differences were worse than predicting none (1.04 against 0.54 J/m²). The dipole is unchecked. Where two metals' barriers were calculated to differ by 0.65 eV or more, the measured difference was typically a third of that, so a ranking of metals is the calculation's, and may not hold in real contacts. The 25 electron barriers that were calculated at 0.6 eV or less, with 1.5 eV or more for holes, were 0.5 eV too low on average. About a fifth of the library was added after this comparison: most of its magnets, ordered alloys and semimetals, every crystal of over 24 atoms, and those with Pr, Nd or a noble gas. Eleven electron barriers with those metals, seven of them Cr's, were then 0.77 eV off, or 0.43 without Cr on BN, which was 2.2 eV too low. Three more were stopped unfinished.", "properties": {"electron barrier": {"bar": "missed, with an error in a change of substrate of 0.63 eV, against a bar of 0.40 and 1.31 for predicting no change", "least_change_taken_as_resolved": "0.65 eV"}, "hole barrier": {"bar": "missed, with an error in a change of substrate of 0.80 eV, against a bar of 0.40 and 1.71 for predicting no change", "least_change_taken_as_resolved": "0.8 eV"}}, "failed": {"a barrier's change between two metals on one substrate": "an error of 0.44 eV, against a bar of 0.40 and 0.38 for predicting no change", "work of separation": "an error in a change of 1.04 J/m², against a bar of 0.45 and 0.54 for predicting no change"}}, "known_limit": "Against measurements of liquid metals on crystals with a gap, this method's works of separation did worse than predicting no change. They are those of ideal, clean faces, and can be many times the measured ones, above all on diamond, SiC and nitrides.", "warnings": ["The 4f electrons of Pr are held in the core, as for a trivalent atom, by pslibrary's PAW files with an added f projector that was set by agreement with VASP.", "Only those faces of Si₃N₄ that have small cells were tried, so it may have one of lower energy.", "Nothing tests how far the two crystals would react in time, or whether this interface could be grown. Other faces, endings or oxygen contents can give very different values."], "caution": "Some of these results are doubtful; see the notes after them.", "substrate": {"formula": "Si3N4", "space_group": "P31c", "lattice_lengths_A": [7.744, 7.744, 5.614], "face": "(10-10)", "cells_in_the_ending": 1, "outer_planes_before_relaxing": "N₂, Si₂N at 0.5 Å, Si at 1.1 Å, Si at 1.7 Å (the cut goes through a plane of N₄, and leaves it partly filled, with N₂)", "on_the_relaxed_bare_face": "each element's outermost atom lies at a depth of 0.0 Å for N and 0.7 Å for Si", "hse06_gap_eV": 6.14, "r2scan_rvv10_gap_without_spin_orbit_coupling_eV": 5.31, "spin_orbit_coupling_included": false, "bare_ionisation_energy_eV": 8.44, "bare_electron_affinity_eV": 2.29}, "film": {"formula": "PrMg", "space_group": "Pm-3m", "lattice_lengths_A": [3.909, 3.909, 3.909], "face": "(110)", "cells_in_the_ending": 1, "outer_planes_before_relaxing": "PrMg, PrMg at 2.8 Å", "on_the_relaxed_bare_face": "each element's outermost atom lies at a depth of 0.0 Å for Mg and 0.2 Å for Pr", "note": "The lattice lengths are the unstrained crystal's, and the bare levels the strained film's.", "bare_work_function_eV": 3.49}, "fit": "2 cells of PrMg(110) on 1 of Si₃N₄(10-10), with [1-10] along [0001], in 43.5 Å² and 104 atoms; the film is strained by +1.5% and −1.0% in the plane and +0.4% along its normal", "values": {"electron_barrier_eV": 3.83, "hole_barrier_eV": 2.32, "work_of_separation_J_per_m2": 3.03, "shortest_distance_across_A": 2.05, "interface_dipole_eV": -2.63}, "standard_errors": {"work_of_separation_J_per_m2": 0.13, "electron_barrier_eV": 0.08, "hole_barrier_eV": 0.08, "interface_dipole_eV": 0.81, "shortest_distance_across_A": 0.1}, "definitions": {"electron_barrier_eV": "The substrate's conduction edge less the Fermi level.", "hole_barrier_eV": "The Fermi level less the substrate's valence edge.", "work_of_separation_J_per_m2": "The energy to part the interface into two relaxed slabs, with the film still strained.", "shortest_distance_across_A": "The shortest distance between an atom of the substrate and one of the film.", "interface_dipole_eV": "How far joining raises the film's levels against the substrate's, from where a common vacuum level puts them.", "standard_errors": "Rough allowances for tied endings, a field in a slab, charge in r²SCAN's bands or a semimetal's gap on the k-mesh. They aren't statistical, and leave out the method's own error."}, "search": ["the learned potential PET-MAD, with D3's dispersion, relaxed 32 placings of 2 pairs of endings, and has a work of separation of 2.97 J/m² for this one", "Si₃N₄ ends, before relaxing and in one cell of its face, in N₂, Si₂N at 0.5 Å, Si at 1.1 Å, Si at 1.7 Å (the cut goes through a plane of N₄, and leaves it partly filled, with N₂)", "PrMg ends, before relaxing and in one cell of its face, in PrMg, PrMg at 2.8 Å", "the potential has no spin, and was given La in place of Pr"], "other_endings": ["in the same DFT with Si₃N₄ ending in Si, SiN at 0.7 Å, N₄ at 1.2 Å, Si at 1.7 Å (the cut goes through a plane of Si₂, and leaves it partly filled, with Si), which ranks 0.03 J/m² behind: electron barrier 3.98 eV, hole barrier 2.16 eV, dipole −1.01 eV and work of separation 2.77 J/m², with a bare ionisation energy of 6.66 eV for Si₃N₄ and Pr–N nearest across (its joined cell's furthest atom, of Pr, moved 1.68 Å; less sure, for states deep in a bare slab's gap and a rearranged joined cell)", "another pair of endings ties with the first, in this ranking or in the potential's alone, so its values could have come first"], "bonding": "shortest distance across 2.05 Å (Mg–N, the film's atom first); contacts within 1.17 times their covalent radii and 0.7 Å of both atoms' shortest: Mg–N 9.2 per nm² at 2.05–2.42 Å, Pr–N 6.9 per nm² at 2.33–3.02 Å, Mg–Si 2.3 per nm² at 2.60 Å, Pr–Si 9.2 per nm² at 2.84–3.11 Å", "structure": {"cell_A": [[5.614, 0.0, 0.0], [0.0, 7.744, 0.0], [0.0, 0.0, 46.08]], "symbols": "N N N Si Si Si Si N N N N N Si Si Si Si N N N N N Si Si Si Si N N N N N N Si Si Si Si N N N N N Si Si Si Si N N N N N Si Si Si Si N N N N N N Si Si Si Si N N N N N Si Si Si Si N N N N N Si Si Si Si N N N Pr Mg Pr Mg Pr Mg Pr Mg Pr Mg Pr Mg Pr Mg Pr Mg Pr Mg Pr Mg", "substrate_atoms": 84, "positions_from_the_learned_potential_A": [[2.78, 3.97, 7.24], [0.84, 6.24, 6.66], [1.52, 1.29, 6.84], [0.68, 0.01, 7.35], [1.84, 5.33, 7.54], [1.75, 2.57, 7.85], [4.16, 3.57, 8.51], [0.14, 2.8, 8.74], [3.02, 2.41, 9.05], [5.45, 0.0, 8.89], [1.54, 5.55, 9.21], [4.27, 5.07, 9.41], [5.6, 6.18, 9.67], [5.58, 1.43, 9.94], [2.8, 5.23, 10.33], [2.79, 2.24, 10.7], [1.44, 1.18, 10.91], [4.35, 1.65, 11.2], [2.49, 3.85, 11.3], [0.18, 6.54, 11.36], [2.99, 6.52, 11.45], [1.59, 7.45, 11.81], [4.45, 6.43, 12.4], [4.45, 1.63, 12.94], [2.81, 4.09, 12.97], [4.34, 4.9, 13.21], [3.02, 2.45, 13.5], [1.64, 7.74, 13.52], [4.45, 7.74, 13.52], [0.22, 2.45, 13.54], [1.53, 4.9, 13.82], [5.61, 4.09, 14.07], [1.64, 1.63, 14.1], [1.64, 6.43, 14.64], [4.45, 7.43, 15.22], [0.22, 6.5, 15.63], [3.02, 6.54, 15.65], [5.3, 3.87, 15.75], [1.53, 1.69, 15.83], [4.34, 1.16, 16.13], [5.61, 2.3, 16.41], [5.61, 5.22, 16.79], [2.81, 1.35, 16.95], [2.81, 6.17, 17.34], [1.53, 5.03, 17.61], [4.34, 5.56, 17.91], [2.49, 7.74, 17.99], [0.22, 2.66, 18.09], [3.02, 2.63, 18.11], [1.64, 3.56, 18.53], [4.45, 2.56, 19.1], [4.45, 5.5, 19.65], [2.81, 0.22, 19.68], [4.34, 1.03, 19.92], [3.02, 6.32, 20.2], [1.64, 3.87, 20.23], [4.45, 3.87, 20.23], [0.22, 6.32, 20.25], [1.53, 1.03, 20.53], [5.61, 0.22, 20.77], [1.64, 5.5, 20.8], [1.64, 2.56, 21.33], [4.45, 3.56, 21.91], [0.22, 2.64, 22.32], [3.02, 2.66, 22.34], [5.33, 7.74, 22.49], [1.54, 5.56, 22.53], [4.36, 5.04, 22.81], [0.02, 6.16, 23.14], [0.0, 1.38, 23.48], [2.84, 5.29, 23.62], [2.8, 2.32, 24.01], [1.5, 1.22, 24.38], [4.33, 1.75, 24.57], [2.58, 3.92, 24.66], [0.23, 6.44, 24.88], [3.03, 6.62, 24.7], [1.64, 7.47, 25.33], [4.35, 6.58, 25.81], [4.56, 1.77, 26.29], [2.75, 4.12, 26.35], [3.97, 5.29, 26.97], [3.23, 2.59, 27.01], [4.71, 0.15, 26.89], [1.75, 5.53, 39.42], [4.55, 7.47, 39.42], [4.55, 5.54, 36.67], [1.75, 7.47, 36.69], [1.74, 5.54, 33.86], [4.55, 7.47, 33.86], [3.77, 5.54, 31.38], [0.99, 7.41, 30.91], [0.86, 5.79, 27.83], [3.75, 7.25, 28.59], [1.75, 1.66, 39.42], [4.55, 3.6, 39.42], [4.55, 1.66, 36.67], [1.75, 3.6, 36.69], [1.74, 1.66, 33.86], [4.55, 3.6, 33.86], [3.83, 1.65, 31.3], [0.99, 3.69, 30.81], [1.26, 1.67, 27.96], [4.1, 3.73, 28.58]], "relaxed_positions_A": [[2.78, 3.97, 7.24], [0.84, 6.24, 6.66], [1.52, 1.29, 6.84], [0.68, 0.01, 7.35], [1.84, 5.33, 7.54], [1.75, 2.57, 7.85], [4.16, 3.57, 8.51], [0.14, 2.8, 8.74], [3.02, 2.41, 9.05], [5.45, 0.0, 8.89], [1.54, 5.55, 9.21], [4.27, 5.07, 9.41], [5.6, 6.18, 9.67], [5.58, 1.43, 9.94], [2.8, 5.23, 10.33], [2.79, 2.24, 10.7], [1.44, 1.18, 10.91], [4.35, 1.65, 11.2], [2.49, 3.85, 11.3], [0.18, 6.54, 11.36], [2.99, 6.52, 11.45], [1.59, 7.45, 11.81], [4.45, 6.43, 12.4], [4.45, 1.63, 12.94], [2.81, 4.09, 12.97], [4.34, 4.9, 13.21], [3.02, 2.45, 13.5], [1.64, 7.74, 13.52], [4.45, 7.74, 13.52], [0.22, 2.45, 13.54], [1.53, 4.9, 13.82], [5.61, 4.09, 14.07], [1.64, 1.63, 14.1], [1.64, 6.43, 14.64], [4.45, 7.43, 15.22], [0.22, 6.5, 15.63], [3.02, 6.54, 15.65], [5.3, 3.87, 15.75], [1.53, 1.69, 15.83], [4.34, 1.16, 16.13], [5.61, 2.3, 16.41], [5.61, 5.22, 16.79], [2.81, 1.35, 16.95], [2.81, 6.17, 17.34], [1.53, 5.03, 17.61], [4.34, 5.56, 17.91], [2.49, 7.74, 17.99], [0.22, 2.66, 18.09], [3.02, 2.63, 18.11], [1.64, 3.56, 18.53], [4.45, 2.56, 19.1], [4.45, 5.5, 19.65], [2.81, 0.22, 19.68], [4.34, 1.03, 19.92], [3.02, 6.32, 20.2], [1.64, 3.87, 20.23], [4.45, 3.87, 20.23], [0.22, 6.32, 20.25], [1.53, 1.03, 20.53], [5.61, 0.22, 20.77], [1.64, 5.5, 20.8], [1.64, 2.56, 21.34], [4.45, 3.57, 21.92], [0.22, 2.64, 22.33], [3.02, 2.66, 22.35], [5.34, 7.74, 22.49], [1.53, 5.56, 22.53], [4.35, 5.05, 22.82], [0.02, 6.17, 23.15], [0.0, 1.38, 23.49], [2.83, 5.28, 23.63], [2.81, 2.33, 24.04], [1.5, 1.22, 24.38], [4.35, 1.75, 24.6], [2.57, 3.92, 24.67], [0.2, 6.46, 24.88], [3.01, 6.62, 24.71], [1.62, 7.47, 25.33], [4.32, 6.58, 25.81], [4.59, 1.78, 26.33], [2.67, 4.1, 26.38], [3.96, 5.28, 26.96], [3.19, 2.56, 26.97], [4.68, 0.13, 26.91], [0.92, 5.42, 39.54], [3.72, 7.36, 39.53], [3.72, 5.42, 36.79], [0.92, 7.36, 36.81], [0.91, 5.42, 33.97], [3.72, 7.36, 33.97], [3.67, 5.42, 31.37], [0.88, 7.29, 30.94], [0.75, 5.74, 27.76], [3.67, 7.1, 28.52], [0.92, 1.55, 39.54], [3.72, 3.48, 39.53], [3.72, 1.55, 36.79], [0.92, 3.48, 36.81], [0.91, 1.55, 33.97], [3.72, 3.49, 33.97], [3.7, 1.55, 31.27], [0.87, 3.61, 30.85], [1.29, 1.66, 27.97], [4.02, 3.69, 28.56]], "largest_force_eV_per_A": 0.078}, "notes_on_the_results": {"warnings": ["Si₃N₄'s bare levels, and so the dipole, are those of its partly filled plane, and may be far from a real surface's. So may the line-up, where the crystals hardly bond.", "Alone, the slab of Si₃N₄ has rearranged, moving an atom of N by 1.2 Å. Its bare levels are that slab's, and the work is measured against it."]}, "run_times": ["structure search with the learned potential PET-MAD and D3 (104 atoms): 441 s on 16 vCPUs (AMD EPYC).", "r²SCAN+rVV10 potentials and edges of a bulk crystal in our DFT code (28 atoms): 8 s on 16 vCPUs (AMD EPYC).", "HSE06 band edges of a bulk crystal in our DFT code (28 atoms): 12 s on 16 vCPUs (AMD EPYC).", "r²SCAN+rVV10 relaxation of a slab in our DFT code, 5 runs (20 to 104 atoms): 23 to 486 s each on 16 vCPUs (AMD EPYC, Intel Xeon).", "r²SCAN+rVV10 single point of a slab in our DFT code, 5 runs (20 to 104 atoms): 17 to 116 s each on 16 vCPUs (AMD EPYC)."]}